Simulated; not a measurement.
{"film": "amorphous In–Ga–Zn oxide (In:Ga:Zn = 1:3:6)", "defect": "an added H₂ molecule", "series": "H₂ molecules in amorphous In–Ga–Zn oxide (In:Ga:Zn = 1:3:6), from site to site", "method": "Plane-wave PAW DFT in our DFT code, at the one k-point (¼, ¼, ¼) and at the film's own fixed lattice. r²SCAN found the structures, with the middle of a smooth cutoff at 330 eV in the searches and then at 540 eV. HSE06, DD-PBE0 and HISS are single points at those structures, at 510 eV. DD-PBE0 has 1/ε∞ = 0.288 of exact exchange, by the film's calculated ε∞, and HISS is a double range-separated hybrid. An even number of electrons was relaxed without spin, and then tested for a lower magnetic state in r²SCAN, but in the hybrids only at saddles with a narrow gap. \"HSE06, relaxed\" is no single point, but has each structure converged again in HSE06. At each charge DFT relaxed starting structures about the site, and for a full shell that stayed there a learned potential proposed more. The lowest form at the site was taken, which needn't be the lowest in the cell. Where hops were searched, it then settled, step by step, into any lower minimum that it reaches with its electrons kept, either over less than 0.2 eV or, if that minimum is no hop away, by a way no higher than its lowest hop. Values are for the settled form unless they say otherwise. Only intact H₂ was searched, and a split pair may lie lower. Its turning is treated as a harmonic vibration, which is crude in a wide void. A hop moves an O or H by over 1.5 Å to another site, or changes what an H is bonded to. It keeps any trapped electrons at every minimum and saddle on its way, and in r²SCAN has a barrier back of at least 0.15 eV. Its barrier is r²SCAN's highest saddle over the start, with no zero-point energy or correction for images. Where it has several, those within 0.1 eV of that one were tested too, and some lower ones, as where its prefactor is large. Its rate adds the waiting time over any of them that lengthens the wait by a quarter or more in some method. An untested one may still be the slowest. A rate is along that one way, and counts no time in any minimum but the start. A hop's end may fall further. A single hop may be undone, so these aren't the activation energies of diffusion. Climbing-image nudged elastic bands (NEBs) ran towards the likeliest neighbouring minima. A saddle was sought at each hump, and any that converged was relaxed down both sides, until saddles, or NEBs with no hump, joined the two ends, or a few rounds had run. The lowest hops found are given, with each sort of end in turn. Rates are from harmonic transition-state theory with quantum modes and no thermal expansion, times Skodje and Truhlar's tunnelling factor for a parabolic barrier. A prefactor is one saddle's rate divided by exp(−barrier/kT), so it includes the zero-point energy, which the barrier leaves out. Every method's rate has r²SCAN's prefactor, in which any other mode within 15 cm⁻¹ of zero counts as 15. The modes are the whole cell's, at the lower cutoff. Structures and charges are r²SCAN's. In, Ga and Zn count as bonded to O within 2.65, 2.35 and 2.5 Å, and to H within 2.45, 2.2 and 2.25. A bond to O is broken or made if it passes that by 0.15 Å on both sides. Coordinates are in Å from the O, the vacant site, the H or the middle of two H.", "film's_making": "The film is modelled by 8 cubic, periodic and stoichiometric cells of 154 atoms, with no surface and no hydrogen of their own. A learned potential cooled each from a melt, at 10 K/ps from 1,900 to 700 K, at no pressure. r²SCAN relaxed the cells to zero pressure, though a cube keeps a shear stress of about 1 GPa, and aged them: it put a vacancy (neutral, and +2) or a proton at each O, or a hydride beside each metal atom, relaxed, undid that and relaxed again, and kept any form that was over 0.04 eV lower with no O–O or metal–metal bond. A wider search can still find lower ones. A sputtered or ALD film isn't made so, and its structure may differ.", "known_errors": "At 34 sites r²SCAN's search was repeated with twice the effort and another seed. Of their 50 lowest barriers, 37 stayed within 0.05 eV. The rest moved by a median of 24%, and three several-fold, mostly as the defect began in another form. At the full cutoff and with opposite finite differences, 12 hops' r²SCAN prefactors moved by 0.08 of a decade (root mean square; 20%), but the harmonic approximation itself wasn't tested. Converged again in cells eight times as large, in r²SCAN at the lower cutoff, 61 barriers moved by 0.10 eV (root mean square; 12% of their mean), and most where the defect rearranges the film widely. Nine more had saddles whose filled level lay over r²SCAN's conduction edge or within 0.3 eV of it, and at least four of those ionised. Even with their electrons kept at the defect, the nine fell by 25% on average (17% in HSE06 at those structures), and two by over 75%. At the same structures, 31 r²SCAN barriers differed in VASP by 0.05 eV (root mean square; 6%). Against the RPA at the same structures, 36 barriers of defects with H were on average 12% lower in r²SCAN, and 7 to 8% in HSE06 and DD-PBE0, while HISS's scattered by 12%. For 24 of bare vacancies, the root mean square difference was 5% in HSE06 and DD-PBE0, 10% in r²SCAN and 14% in HISS.", "lab_check": "We found no measured barrier or rate that is known to be this defect's, so these values are unchecked. Models of films' anneals and transistors' drift that were built on like calculations have missed their tests against measurements.", "cell": {"atoms": "In7 Ga21 Zn42 O84", "side_Å": 12.36, "film's_density_g/cm³": 5.44}, "site": "cell 5, site 142, an O that was chosen beside its cell's widest void", "charges": [{"charge": "0", "start": {"hydrogen_is": "one H on metal and a hydroxyl", "hydrogen": [{"nearest_O_Å": 1.005, "next_O_Å": 2.85, "between_those_O_Å": 2.99, "nearest_O's_metals": "Ga at 1.89 Å (4 O), Zn at 2.14 Å (5 O), In at 2.27 Å (5 O)", "other_H_Å": 1.286, "Bader_charge_e": 0.56}, {"nearest_O_Å": 2.276, "its_metals": "Zn at 1.68 Å (4 O), Zn at 1.80 Å (3 O)", "other_H_Å": 1.286, "Bader_charge_e": -0.47}]}, "search": "99 relaxations at neighbouring places, 72 NEBs and 69 saddles", "ionising": "It can give electrons to the conduction band, as it becomes two hydroxyls. In r²SCAN the lowest such way found has its top 1.62 eV over the start. That is only an upper bound, and has no rate, since the band lies well over its true edge at this k-point.", "hops": [{"hop": "the proton moves to another O", "saddles_on_the_way": 2, "places_move,_whichever_atoms_take_them,_by_Å": {"the hydroxyl's O": 2.95, "the proton": 2.3, "the hydride": 1.28}, "film's_change": {"furthest_move": "Zn by 1.01 Å", "move_over_0.5_Å": "1 Zn", "bonds_made": "1 Zn–O"}, "saddle": {"its_unstable_mode_moves_most": "H", "hydrogen": [{"nearest_O_Å": 2.245, "its_metals": "Zn at 1.75 Å (4 O)", "other_H_Å": 0.968, "Bader_charge_e": -0.38}, {"nearest_O_Å": 1.282, "next_O_Å": 2.6, "between_those_O_Å": 2.9, "nearest_O's_metals": "Ga at 1.85 Å (4 O), Zn at 1.97 Å (4 O), Zn at 2.08 Å (5 O)", "other_H_Å": 0.968, "Bader_charge_e": 0.39}], "atoms_within_3.5_Å_of_the_moving_H_xyz": "H 0.00 0.00 0.00; H 0.49 0.83 0.05; O -0.61 -1.10 -0.24; Ga -1.82 -0.29 -1.38; Zn 1.18 -2.04 -0.79; Zn 0.17 2.39 -0.69; O 1.65 -0.45 -1.96; O -2.49 0.59 0.80; O -1.56 1.52 -1.62; Zn -1.26 1.65 1.88; Zn -1.47 -2.14 1.20; O 0.47 1.35 2.57; Ga 0.71 -0.32 3.23; O -0.33 -1.79 2.82; O -1.09 -0.77 -3.16; O -1.20 3.17 0.59; O 1.28 -3.06 1.03", "imaginary_wavenumber_cm⁻¹": 758}, "end": {"hydrogen_is": "one H on metal and a hydroxyl", "hydrogen": [{"nearest_O_Å": 2.443, "its_metals": "Zn at 1.61 Å (4 O)", "other_H_Å": 1.481, "Bader_charge_e": -0.43}, {"nearest_O_Å": 1.004, "next_O_Å": 2.55, "between_those_O_Å": 2.7, "nearest_O's_metals": "Ga at 1.89 Å (5 O), Zn at 2.01 Å (4 O), Zn at 2.20 Å (5 O)", "other_H_Å": 1.481, "Bader_charge_e": 0.57}]}, "end_over_the_start_eV": {"r²SCAN": 0.36, "HSE06": 0.43, "DD-PBE0": 0.47, "HISS": 0.63}, "barrier_eV": {"r²SCAN": 0.53, "HSE06": 0.66, "DD-PBE0": 0.72, "HISS": 0.92, "HSE06, relaxed": 0.67}, "barrier's_range_across_methods": {"eV": 0.38, "percent_of_their_mean": 55}, "zero-point_change_eV": -0.18, "rates": {"100 °C": {"prefactor_THz": 880.0, "log10_of_the_rate_per_second": {"r²SCAN": 7.7, "HSE06": 6.0, "DD-PBE0": 5.2, "HISS": 2.6, "HSE06, relaxed": 5.9}, "range_in_decades": 5.2, "H's_rate_over_D's": 2.7}, "250 °C": {"prefactor_THz": 270.0, "log10_of_the_rate_per_second": {"r²SCAN": 9.3, "HSE06": 8.0, "DD-PBE0": 7.5, "HISS": 5.6, "HSE06, relaxed": 8.0}, "range_in_decades": 3.7, "H's_rate_over_D's": 2.1}, "400 °C": {"prefactor_THz": 150.0, "log10_of_the_rate_per_second": {"r²SCAN": 10.2, "HSE06": 9.2, "DD-PBE0": 8.8, "HISS": 7.3, "HSE06, relaxed": 9.2}, "range_in_decades": 2.9, "H's_rate_over_D's": 1.9}}, "notes": ["At the end, relaxing in HSE06 led to another structure, with a move of 1.3 Å, so that has no value."]}, {"hop": "the proton moves to another O", "saddles_on_the_way": 3, "places_move,_whichever_atoms_take_them,_by_Å": {"the hydroxyl's O": 3.05, "the proton": 3.33, "the hydride": 0.26}, "film's_change": {"furthest_move": "O by 0.65 Å", "move_over_0.5_Å": "1 O"}, "saddle": {"its_unstable_mode_moves_most": "H", "hydrogen": [{"nearest_O_Å": 2.218, "its_metals": "Zn at 1.70 Å (4 O)", "other_H_Å": 1.099, "Bader_charge_e": -0.43}, {"nearest_O_Å": 1.142, "next_O_Å": 2.49, "between_those_O_Å": 2.88, "nearest_O's_metals": "Ga at 1.93 Å (4 O), Ga at 1.98 Å (4 O), Zn at 2.02 Å (4 O)", "other_H_Å": 1.099, "Bader_charge_e": 0.48}], "atoms_within_3.5_Å_of_the_moving_H_xyz": "H 0.00 0.00 0.00; H -1.00 0.27 -0.36; O 0.98 -0.04 0.59; Ga 0.09 0.38 2.24; Zn -0.86 1.33 -1.68; Zn 2.02 1.10 -0.71; O 0.96 0.63 -2.21; O -0.13 -2.40 -1.10; O -1.07 -1.09 2.19; Ga 2.43 -1.28 1.11; O -0.35 2.14 2.09; In 0.28 -1.24 -2.77; In -0.26 -2.89 0.95; O -1.81 -0.61 -2.63; O -1.92 2.69 -0.42; Ga -2.03 2.32 1.41; O 1.39 -2.34 2.15", "imaginary_wavenumber_cm⁻¹": 561}, "end": {"hydrogen_is": "one H on metal and a hydroxyl", "hydrogen": [{"nearest_O_Å": 2.36, "its_metals": "Zn at 1.66 Å (4 O), Zn at 1.69 Å (3 O)", "other_H_Å": 3.907, "Bader_charge_e": -0.41}, {"nearest_O_Å": 1.023, "next_O_Å": 1.52, "between_those_O_Å": 2.52, "nearest_O's_metals": "Zn at 2.05 Å (5 O), In at 2.13 Å (6 O), In at 2.15 Å (5 O)", "other_H_Å": 3.907, "Bader_charge_e": 0.63}]}, "end_over_the_start_eV": {"r²SCAN": -0.08, "HSE06": -0.09, "DD-PBE0": -0.1, "HISS": -0.12, "HSE06, relaxed": -0.09}, "barrier_eV": {"r²SCAN": 0.93, "HSE06": 1.03, "DD-PBE0": 1.07, "HISS": 1.21, "HSE06, relaxed": 1.04}, "barrier's_range_across_methods": {"eV": 0.28, "percent_of_their_mean": 26}, "zero-point_change_eV": -0.16, "rates": {"100 °C": {"prefactor_THz": 620.0, "log10_of_the_rate_per_second": {"r²SCAN": 2.2, "HSE06": 0.8, "DD-PBE0": 0.3, "HISS": -1.6, "HSE06, relaxed": 0.8}, "range_in_decades": 3.8, "H's_rate_over_D's": 3.0}, "250 °C": {"prefactor_THz": 200.0, "log10_of_the_rate_per_second": {"r²SCAN": 5.3, "HSE06": 4.3, "DD-PBE0": 4.0, "HISS": 2.6, "HSE06, relaxed": 4.3}, "range_in_decades": 2.7, "H's_rate_over_D's": 2.2}, "400 °C": {"prefactor_THz": 120.0, "log10_of_the_rate_per_second": {"r²SCAN": 7.1, "HSE06": 6.3, "DD-PBE0": 6.0, "HISS": 5.0, "HSE06, relaxed": 6.3}, "range_in_decades": 2.1, "H's_rate_over_D's": 1.9}}}, {"hop": "from one H on metal and a hydroxyl to H₂", "saddles_on_the_way": 2, "H_moves_Å": [4.7, 3.56], "film's_change": {"furthest_move": "O by 0.79 Å", "move_over_0.5_Å": "1 O", "bonds_made": "2 Zn–O"}, "saddle": {"its_unstable_mode_moves_most": "H", "hydrogen": [{"nearest_O_Å": 2.083, "its_metals": "Zn at 1.98 Å (3 O)", "other_H_Å": 0.754, "Bader_charge_e": 0.06}, {"nearest_O_Å": 2.048, "its_metals": "Zn at 1.89 Å (3 O)", "other_H_Å": 0.754, "Bader_charge_e": -0.06}], "atoms_within_3.5_Å_of_the_moving_H_xyz": "H 0.00 0.00 0.00; H -0.25 -0.66 -0.26; Zn -0.65 0.27 -1.85; O -0.45 0.25 2.02; O 2.01 0.93 -0.12; O -2.04 0.87 -0.55; Zn 1.96 -0.97 -0.79; O 1.01 -2.08 0.51; Ga -2.12 0.48 1.31; Ga 0.07 -1.53 2.02; O 0.74 -1.04 -2.31; Zn -1.47 2.87 -0.42; Zn 0.61 2.00 2.50; Zn 3.01 0.20 1.49", "imaginary_wavenumber_cm⁻¹": 275}, "end": {"hydrogen_is": "H₂", "hydrogen": [{"nearest_O_Å": 1.819, "other_H_Å": 0.759, "Bader_charge_e": 0.1}, {"nearest_O_Å": 2.266, "its_metals": "Zn at 2.11 Å (4 O)", "other_H_Å": 0.759, "Bader_charge_e": -0.12}]}, "end_over_the_start_eV": {"r²SCAN": 0.58, "HSE06": 0.69, "DD-PBE0": 0.72, "HISS": 0.79, "HSE06, relaxed": 0.69}, "barrier_eV": {"r²SCAN": 1.19, "HSE06": 1.29, "DD-PBE0": 1.32, "HISS": 1.4, "HSE06, relaxed": 1.3}, "barrier's_range_across_methods": {"eV": 0.2, "percent_of_their_mean": 16}, "zero-point_change_eV": -0.06, "rates": {"100 °C": {"prefactor_THz": 30.0, "log10_of_the_rate_per_second": {"r²SCAN": -2.7, "HSE06": -4.0, "DD-PBE0": -4.4, "HISS": -5.4, "HSE06, relaxed": -4.1}, "range_in_decades": 2.7, "H's_rate_over_D's": 1.2}, "250 °C": {"prefactor_THz": 25.0, "log10_of_the_rate_per_second": {"r²SCAN": 1.9, "HSE06": 0.9, "DD-PBE0": 0.7, "HISS": -0.1, "HSE06, relaxed": 0.9}, "range_in_decades": 2.0, "H's_rate_over_D's": 1.2}, "400 °C": {"prefactor_THz": 25.0, "log10_of_the_rate_per_second": {"r²SCAN": 4.5, "HSE06": 3.7, "DD-PBE0": 3.5, "HISS": 2.9, "HSE06, relaxed": 3.7}, "range_in_decades": 1.5, "H's_rate_over_D's": 1.2}}}]}], "note_on_the_runs": "A run of rough relaxations has up to four, with the time of all and the steps of the longest.", "run_times": ["rough r²SCAN relaxations of a search, in our DFT code, 27 runs (156 atoms): 67 to 553 s each on 8 vCPUs (AMD EPYC).", "rough r²SCAN bands, with their saddles and descents, in our DFT code, 72 runs (156 atoms): 105 to 2,893 s each on 8 vCPUs (AMD EPYC).", "r²SCAN saddle search and single point, in our DFT code, 4 runs (156 atoms): 148 to 300 s each on 8 vCPUs (AMD EPYC).", "single points in HSE06, DD-PBE0, HISS, with the search for lower states, in our DFT code, 6 runs (156 atoms): 34 to 51 s each on one H200.", "HSE06 saddle search and single point, in our DFT code, 3 runs (156 atoms): 24 to 26 s each on one H200.", "r²SCAN relaxation and single point, in our DFT code, 3 runs (156 atoms): 122 to 222 s each on 8 vCPUs (AMD EPYC).", "HSE06 relaxation and single point, in our DFT code, 3 runs (156 atoms): 20 to 25 s each on one H200.", "the whole cell's rough r²SCAN force constants, by finite differences, in our DFT code, 4 runs (156 atoms): 135 to 141 s each on one H200."]}